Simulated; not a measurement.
{"series": "Thermal ALD from MoBr4 and SiH3CH3", "what_changes": "the film or its face", "about": "These values are gathered from the members' own records, and the series may have further members that aren't given here. A pair of members is compared in the methods that have both. The methods disagree on it if two put it in opposite orders, each by more than any stated margin, and it's otherwise too close to tell if one is within that margin. Signs are counted likewise. A percentage is null where the mean size is within the margin. Agreement between methods doesn't show that they're right.", "quantities": [{"quantity": "the lowest temperature at which the film grows, limited or not, in K", "methods_and_checks": ["Our own mean-field simulations of thermal ALD on one face of the film, every 25 °C from 50 to 650 °C, with rate constants from plane-wave DFT: rev-vdW-DF2's structures and vibrations, and each functional's single points. Doses are 10 Pa of the precursor for 2 s and 100 Pa of each co-reactant for 10 s. optB88-vdW is close kin to rev-vdW-DF2, and RPBE has no dispersion, which can give a molecule a false barrier to landing. The model has only the film's own surface and buries free carbon only where a quantity says so, so it can miss the decomposition that ends a real window. It assumes that by-products never return, so that an uphill cycle can run, that a dose of Si or B limits itself, and that just one layer of a compound film can react in a cycle, and mixes freely. It also assumes that H and a co-reactant's own species don't crowd the precursor's, though in DFT's layers they do. Many windows rest on that, so a note gives rev-vdW-DF2's value with shared crowding where it differs. Each cycle has its own list of steps, whose choice can change a carbon-bearing precursor's growth hundreds of times, and decide whether there is any. A full layer can jam, since a step's products need their whole size in it, which can give a false lack of growth. Growth can be very sensitive to those sizes: making one residue 7% smaller cut one cycle's a hundredfold, and giving fragments that differ only in H their own sizes, in place of one, moved some onsets by over 200 K, in several functionals alike. Growth counts as the film's where it's near its composition, the precursor doesn't go on depositing with its residues, and no one foreign solid stays favoured, with over one atom a nm² of its foreign elements on the face, through all the doses (in unlimited growth, the precursor's) of the last cycle, or of most of the last ones where they swing. One usually is after some dose, so a real film may be impure. Growth doesn't count as self-limited where a longer dose of the precursor, or of a co-reactant with Al or Zn, was found to raise the deposit steeply, to several layers. All four functionals put every checked deposition from a halide, a carbonyl or RuO4 too far uphill, by about half of its enthalpy's mean size, so a lack of growth, or etching, may be false even where they agree. This model missed our pass mark against published processes (70% of each outcome right, and temperatures within 50 K, better than guessing their median and 75% in order). So did an earlier version, whose cases guided its changes. It ran at its own doses, on flat faces, and is fitted to no case, but wasn't built blind to any. Growth counted, self-limited or not, at any temperature that the paper tried, unless one foreign solid stayed favoured. The figures are rev-vdW-DF2's. Its new cases are too few for a pass. Of 6 processes that grew the metal, it grew it in 3, but all of those are just old cases with one more dose. In 6 that grew an oxide or a nitride, it grew no metal, but nothing else either. For 7 precursors, its temperatures of decomposition were a mean 219 K from the published ones (42% of the absolute temperature; +162 K with its sign), or 120 K (23%; +40 K) if their carbon can become graphite, against 85 K for guessing their median. Many of the published ones are only upper bounds, and one is disputed. On the old cases, which are no test of the changes, it grew the metal in 19 of the 24 that did (RPBE in 4, and rev-vdW-DF2 in 2 if every adsorbate crowds every other), and wrongly in 3 of the 11 that didn't. It was off by 78 K (16%; +58 K) in 18 lowest reported temperatures of growth, against 47 K for guessing, and by 267 K (50%; +255 K) in 8 of decomposition, or 126 K (24%; +37 K) with graphite, against 86 K. Temperatures outside 50 to 650 °C count as those ends, and without graphite 9 of the 15 precursors didn't decompose below 650 °C. Most of the processes that grew the metal burn the ligands of Ru, Rh or Ir, and none confirms the model's growth from a chloride, or of a silicide or an aluminide. The model also missed our pass mark on published processes for Co, Cu, Ni, Pt, W and four nitrides, with no silicide or aluminide among them. They were listed beforehand, but the model was then changed after runs on closely related cycles, and a few weren't calculated. In rev-vdW-DF2 it grew the metal in 13 of 15 that did (7 if every adsorbate crowds every other, and 4 in RPBE), though two of those were only a Cu precursor's own decomposition. The count stayed at 13 until more of nitrogen's steps were added, which made it 14, but that came after these results had been seen, so the gain is no test. It grew the metal in just 2 of 12 more that had been set aside as poorer tests. It grew a conducting nitride in 2 of 10 that did, and only from 450 °C. Of 28 that gave an oxide, another nitride or nothing, it wrongly grew the conductor in 11 (4 with that crowding), and nothing in 14. With O₂ or O₃ as the only co-reactant, all 12 processes of Co, Cu, Ni and W really gave oxides, but it gave the metal in 7. It was off by a mean 122 K (23% of the absolute temperature; +89 K with its sign) in 11 lowest reported temperatures of growth, most of all on the nitrides, against 79 K for guessing their median. In 11 temperatures of decomposition, many only bounds and none on Cu or Ni, it was off by 264 K (51%; +264 K), or 135 K (26%; +84 K) with graphite, against 66 K. Those figures count as 650 °C the 2 that didn't grow below that, and the 7 that didn't decompose (1 with graphite)."], "members": [{"member": "Mo₃Si(110)", "note": "None up to 923 K in rev-vdW-DF2, r²SCAN+rVV10, optB88-vdW and RPBE. The cycles already deposit from 473 K in rev-vdW-DF2 (solid C), 398 K in r²SCAN+rVV10 (solid C), 473 K in optB88-vdW (solid C) and 423 K in RPBE (solid C), and only the favouring of that solid keeps this from counting. How much of it would form wasn't calculated. Any metal from the precursor by itself grows at this compound face's rates, though it would soon cover the face, so such growth may be false. MoBr3 leaves as fast as its vapour pressure in the model allows at 400 to 425 °C in r²SCAN+rVV10. That rate is an upper bound, and the pressure can be several powers of ten off, so any etching, onset or end of growth there is unsure. At 50 °C in rev-vdW-DF2 the cycles don't settle, but swing, and their mean is given. Such swings need the model's uniform layer, and may not be real. In rev-vdW-DF2 at 200 to 225 and 275 to 400 °C a dose converts or removes nearly all of the main solid in the one layer within reach, so with a deeper reach it might go on."}, {"member": "Mo₅Si₃(110)", "note": "None up to 923 K in rev-vdW-DF2, r²SCAN+rVV10, optB88-vdW and RPBE. Any metal from the precursor by itself grows at this compound face's rates, though it would soon cover the face, so such growth may be false. MoBr3 leaves as fast as its vapour pressure in the model allows at 350 to 450 °C in rev-vdW-DF2; 400 to 500 °C in r²SCAN+rVV10; 375 to 475 °C in optB88-vdW. That rate is an upper bound, and the pressure can be several powers of ten off, so any etching, onset or end of growth there is unsure."}, {"member": "hexagonal MoSi₂(10-11)", "note": "None up to 923 K in RPBE. With shared crowding, 673 K. How much of it would form wasn't calculated. At 325 °C rev-vdW-DF2 favours solid MoBr2 after MoBr4, by 0.11 eV an atom; and C after SiH3CH3, by 0.22 eV an atom. The model keeps such atoms on top, for another dose to remove, so a real film may be less pure, or that solid. Any metal from the precursor by itself grows at this compound face's rates, though it would soon cover the face, so such growth may be false. MoBr3 leaves as fast as its vapour pressure in the model allows at 400 °C in r²SCAN+rVV10. That rate is an upper bound, and the pressure can be several powers of ten off, so any etching, onset or end of growth there is unsure. Up to 400 °C the film is etched as MoBr3 in only some functionals (375 to 400 °C in RPBE), so that may be their error. At 375 °C that gas's vapour pressure is about 1e-4 Pa in rev-vdW-DF2, 1e-6 Pa in r²SCAN+rVV10, 1e-5 Pa in optB88-vdW and 1e7 Pa in RPBE. In rev-vdW-DF2 at 300 to 400 °C a dose converts or removes nearly all of the main solid in the one layer within reach, so with a deeper reach it might go on. Near or below the simulated amounts of Br*, DFT's layers rebuild the face or react, so their saturation is unsure, and a real face may go on reacting."}, {"member": "tetragonal MoSi₂(110)", "note": "None up to 923 K in rev-vdW-DF2, r²SCAN+rVV10, optB88-vdW and RPBE. With shared crowding, 573 K. The cycles already deposit from 673 K in r²SCAN+rVV10 (solid C), and only the favouring of that solid keeps this from counting. How much of it would form wasn't calculated. Any metal from the precursor by itself grows at this compound face's rates, though it would soon cover the face, so such growth may be false. MoBr3 leaves as fast as its vapour pressure in the model allows at 400 to 475 °C in r²SCAN+rVV10. That rate is an upper bound, and the pressure can be several powers of ten off, so any etching, onset or end of growth there is unsure."}, {"member": "tetragonal MoSi₂(112)", "note": "None up to 923 K in RPBE. With shared crowding, 723 K. At 350 °C rev-vdW-DF2 favours solid MoBr2 after MoBr4, by 0.09 eV an atom; and SiC after SiH3CH3, by 0.71 eV an atom. The model keeps such atoms on top, for another dose to remove, so a real film may be less pure, or that solid. Any metal from the precursor by itself grows at this compound face's rates, though it would soon cover the face, so such growth may be false. MoBr3 leaves as fast as its vapour pressure in the model allows at 400 °C in r²SCAN+rVV10. That rate is an upper bound, and the pressure can be several powers of ten off, so any etching, onset or end of growth there is unsure. In rev-vdW-DF2 at 300 to 400 °C a dose converts or removes nearly all of the main solid in the one layer within reach, so with a deeper reach it might go on. Near or below the simulated amounts of CHC* and Si*, DFT's layers rebuild the face or react, so their saturation is unsure, and a real face may go on reacting.", "r²SCAN+rVV10": 648.0}]}, {"quantity": "the lowest temperature at which the precursor by itself goes on depositing its metal, or a carbide, nitride, oxide or phosphide of it, in K", "methods_and_checks": ["Our own mean-field simulations of thermal ALD on one face of the film, every 25 °C from 50 to 650 °C, with rate constants from plane-wave DFT: rev-vdW-DF2's structures and vibrations, and each functional's single points. Doses are 10 Pa of the precursor for 2 s and 100 Pa of each co-reactant for 10 s. optB88-vdW is close kin to rev-vdW-DF2, and RPBE has no dispersion, which can give a molecule a false barrier to landing. The model has only the film's own surface and buries free carbon only where a quantity says so, so it can miss the decomposition that ends a real window. It assumes that by-products never return, so that an uphill cycle can run, that a dose of Si or B limits itself, and that just one layer of a compound film can react in a cycle, and mixes freely. It also assumes that H and a co-reactant's own species don't crowd the precursor's, though in DFT's layers they do. Many windows rest on that, so a note gives rev-vdW-DF2's value with shared crowding where it differs. Each cycle has its own list of steps, whose choice can change a carbon-bearing precursor's growth hundreds of times, and decide whether there is any. A full layer can jam, since a step's products need their whole size in it, which can give a false lack of growth. Growth can be very sensitive to those sizes: making one residue 7% smaller cut one cycle's a hundredfold, and giving fragments that differ only in H their own sizes, in place of one, moved some onsets by over 200 K, in several functionals alike. Growth counts as the film's where it's near its composition, the precursor doesn't go on depositing with its residues, and no one foreign solid stays favoured, with over one atom a nm² of its foreign elements on the face, through all the doses (in unlimited growth, the precursor's) of the last cycle, or of most of the last ones where they swing. One usually is after some dose, so a real film may be impure. Growth doesn't count as self-limited where a longer dose of the precursor, or of a co-reactant with Al or Zn, was found to raise the deposit steeply, to several layers. All four functionals put every checked deposition from a halide, a carbonyl or RuO4 too far uphill, by about half of its enthalpy's mean size, so a lack of growth, or etching, may be false even where they agree. This model missed our pass mark against published processes (70% of each outcome right, and temperatures within 50 K, better than guessing their median and 75% in order). So did an earlier version, whose cases guided its changes. It ran at its own doses, on flat faces, and is fitted to no case, but wasn't built blind to any. Growth counted, self-limited or not, at any temperature that the paper tried, unless one foreign solid stayed favoured. The figures are rev-vdW-DF2's. Its new cases are too few for a pass. Of 6 processes that grew the metal, it grew it in 3, but all of those are just old cases with one more dose. In 6 that grew an oxide or a nitride, it grew no metal, but nothing else either. For 7 precursors, its temperatures of decomposition were a mean 219 K from the published ones (42% of the absolute temperature; +162 K with its sign), or 120 K (23%; +40 K) if their carbon can become graphite, against 85 K for guessing their median. Many of the published ones are only upper bounds, and one is disputed. On the old cases, which are no test of the changes, it grew the metal in 19 of the 24 that did (RPBE in 4, and rev-vdW-DF2 in 2 if every adsorbate crowds every other), and wrongly in 3 of the 11 that didn't. It was off by 78 K (16%; +58 K) in 18 lowest reported temperatures of growth, against 47 K for guessing, and by 267 K (50%; +255 K) in 8 of decomposition, or 126 K (24%; +37 K) with graphite, against 86 K. Temperatures outside 50 to 650 °C count as those ends, and without graphite 9 of the 15 precursors didn't decompose below 650 °C. Most of the processes that grew the metal burn the ligands of Ru, Rh or Ir, and none confirms the model's growth from a chloride, or of a silicide or an aluminide. The model also missed our pass mark on published processes for Co, Cu, Ni, Pt, W and four nitrides, with no silicide or aluminide among them. They were listed beforehand, but the model was then changed after runs on closely related cycles, and a few weren't calculated. In rev-vdW-DF2 it grew the metal in 13 of 15 that did (7 if every adsorbate crowds every other, and 4 in RPBE), though two of those were only a Cu precursor's own decomposition. The count stayed at 13 until more of nitrogen's steps were added, which made it 14, but that came after these results had been seen, so the gain is no test. It grew the metal in just 2 of 12 more that had been set aside as poorer tests. It grew a conducting nitride in 2 of 10 that did, and only from 450 °C. Of 28 that gave an oxide, another nitride or nothing, it wrongly grew the conductor in 11 (4 with that crowding), and nothing in 14. With O₂ or O₃ as the only co-reactant, all 12 processes of Co, Cu, Ni and W really gave oxides, but it gave the metal in 7. It was off by a mean 122 K (23% of the absolute temperature; +89 K with its sign) in 11 lowest reported temperatures of growth, most of all on the nitrides, against 79 K for guessing their median. In 11 temperatures of decomposition, many only bounds and none on Cu or Ni, it was off by 264 K (51%; +264 K), or 135 K (26%; +84 K) with graphite, against 66 K. Those figures count as 650 °C the 2 that didn't grow below that, and the 7 that didn't decompose (1 with graphite)."], "members": [{"member": "Mo₃Si(110)", "note": "None up to 923 K in r²SCAN+rVV10 and RPBE. Any metal from the precursor by itself grows at this compound face's rates, though it would soon cover the face, so such growth may be false. MoBr3 leaves as fast as its vapour pressure in the model allows at 400 °C in r²SCAN+rVV10. That rate is an upper bound, and the pressure can be several powers of ten off, so any etching, onset or end of growth there is unsure.", "rev-vdW-DF2": 648.0, "optB88-vdW": 698.0}, {"member": "Mo₅Si₃(110)", "note": "None up to 923 K in RPBE. Any metal from the precursor by itself grows at this compound face's rates, though it would soon cover the face, so such growth may be false. MoBr3 leaves as fast as its vapour pressure in the model allows at 400 °C in r²SCAN+rVV10. That rate is an upper bound, and the pressure can be several powers of ten off, so any etching, onset or end of growth there is unsure.", "rev-vdW-DF2": 823.0, "r²SCAN+rVV10": 873.0, "optB88-vdW": 798.0}, {"member": "hexagonal MoSi₂(10-11)", "note": "None up to 923 K in r²SCAN+rVV10 and RPBE. Any metal from the precursor by itself grows at this compound face's rates, though it would soon cover the face, so such growth may be false. MoBr3 leaves as fast as its vapour pressure in the model allows at 400 °C in r²SCAN+rVV10. That rate is an upper bound, and the pressure can be several powers of ten off, so any etching, onset or end of growth there is unsure. Near or below the simulated amounts of Br*, DFT's layers rebuild the face or react, so their saturation is unsure, and a real face may go on reacting.", "rev-vdW-DF2": 648.0, "optB88-vdW": 698.0}, {"member": "tetragonal MoSi₂(110)", "note": "None up to 923 K in r²SCAN+rVV10. Any metal from the precursor by itself grows at this compound face's rates, though it would soon cover the face, so such growth may be false. MoBr3 leaves as fast as its vapour pressure in the model allows at 400 °C in r²SCAN+rVV10. That rate is an upper bound, and the pressure can be several powers of ten off, so any etching, onset or end of growth there is unsure.", "rev-vdW-DF2": 798.0, "optB88-vdW": 798.0, "RPBE": 648.0}, {"member": "tetragonal MoSi₂(112)", "note": "None up to 923 K in r²SCAN+rVV10. Any metal from the precursor by itself grows at this compound face's rates, though it would soon cover the face, so such growth may be false. MoBr3 leaves as fast as its vapour pressure in the model allows at 400 °C in r²SCAN+rVV10. That rate is an upper bound, and the pressure can be several powers of ten off, so any etching, onset or end of growth there is unsure.", "rev-vdW-DF2": 798.0, "optB88-vdW": 848.0, "RPBE": 923.0}], "agreement": {"all methods but RPBE": {"on_each_member's_sign": {"agree": 5, "disagree": 0}, "on_each_pair's_order": {"agree": 6, "disagree": 0, "too_close_to_tell": 4}}, "all methods": {"on_each_member's_sign": {"agree": 5, "disagree": 0}, "on_each_pair's_order": {"agree": 6, "disagree": 0, "too_close_to_tell": 4}}, "optB88-vdW against rev-vdW-DF2": {"on_each_member's_sign": {"agree": 5, "disagree": 0}, "on_each_pair's_order": {"agree": 6, "disagree": 0, "too_close_to_tell": 4}, "mean_absolute_difference_as_percent_of_the_mean_size": 4.7, "mean_absolute_difference_in_changes_between_members_as_percent_of_their_mean_size": 40.0}, "RPBE against rev-vdW-DF2": {"on_each_member's_sign": {"agree": 2, "disagree": 0}, "on_each_pair's_order": {"agree": 0, "disagree": 0, "too_close_to_tell": 1}, "mean_difference": -12.5, "mean_absolute_difference_as_percent_of_the_mean_size": 17.2, "mean_absolute_difference_in_changes_between_members_as_percent_of_their_mean_size": null}}}, {"quantity": "the width of the film's window of self-limited growth up to 400 °C, in K (25 for each temperature in it)", "methods_and_checks": ["Our own mean-field simulations of thermal ALD on one face of the film, every 25 °C from 50 to 650 °C, with rate constants from plane-wave DFT: rev-vdW-DF2's structures and vibrations, and each functional's single points. Doses are 10 Pa of the precursor for 2 s and 100 Pa of each co-reactant for 10 s. optB88-vdW is close kin to rev-vdW-DF2, and RPBE has no dispersion, which can give a molecule a false barrier to landing. The model has only the film's own surface and buries free carbon only where a quantity says so, so it can miss the decomposition that ends a real window. It assumes that by-products never return, so that an uphill cycle can run, that a dose of Si or B limits itself, and that just one layer of a compound film can react in a cycle, and mixes freely. It also assumes that H and a co-reactant's own species don't crowd the precursor's, though in DFT's layers they do. Many windows rest on that, so a note gives rev-vdW-DF2's value with shared crowding where it differs. Each cycle has its own list of steps, whose choice can change a carbon-bearing precursor's growth hundreds of times, and decide whether there is any. A full layer can jam, since a step's products need their whole size in it, which can give a false lack of growth. Growth can be very sensitive to those sizes: making one residue 7% smaller cut one cycle's a hundredfold, and giving fragments that differ only in H their own sizes, in place of one, moved some onsets by over 200 K, in several functionals alike. Growth counts as the film's where it's near its composition, the precursor doesn't go on depositing with its residues, and no one foreign solid stays favoured, with over one atom a nm² of its foreign elements on the face, through all the doses (in unlimited growth, the precursor's) of the last cycle, or of most of the last ones where they swing. One usually is after some dose, so a real film may be impure. Growth doesn't count as self-limited where a longer dose of the precursor, or of a co-reactant with Al or Zn, was found to raise the deposit steeply, to several layers. All four functionals put every checked deposition from a halide, a carbonyl or RuO4 too far uphill, by about half of its enthalpy's mean size, so a lack of growth, or etching, may be false even where they agree. This model missed our pass mark against published processes (70% of each outcome right, and temperatures within 50 K, better than guessing their median and 75% in order). So did an earlier version, whose cases guided its changes. It ran at its own doses, on flat faces, and is fitted to no case, but wasn't built blind to any. Growth counted, self-limited or not, at any temperature that the paper tried, unless one foreign solid stayed favoured. The figures are rev-vdW-DF2's. Its new cases are too few for a pass. Of 6 processes that grew the metal, it grew it in 3, but all of those are just old cases with one more dose. In 6 that grew an oxide or a nitride, it grew no metal, but nothing else either. For 7 precursors, its temperatures of decomposition were a mean 219 K from the published ones (42% of the absolute temperature; +162 K with its sign), or 120 K (23%; +40 K) if their carbon can become graphite, against 85 K for guessing their median. Many of the published ones are only upper bounds, and one is disputed. On the old cases, which are no test of the changes, it grew the metal in 19 of the 24 that did (RPBE in 4, and rev-vdW-DF2 in 2 if every adsorbate crowds every other), and wrongly in 3 of the 11 that didn't. It was off by 78 K (16%; +58 K) in 18 lowest reported temperatures of growth, against 47 K for guessing, and by 267 K (50%; +255 K) in 8 of decomposition, or 126 K (24%; +37 K) with graphite, against 86 K. Temperatures outside 50 to 650 °C count as those ends, and without graphite 9 of the 15 precursors didn't decompose below 650 °C. Most of the processes that grew the metal burn the ligands of Ru, Rh or Ir, and none confirms the model's growth from a chloride, or of a silicide or an aluminide. The model also missed our pass mark on published processes for Co, Cu, Ni, Pt, W and four nitrides, with no silicide or aluminide among them. They were listed beforehand, but the model was then changed after runs on closely related cycles, and a few weren't calculated. In rev-vdW-DF2 it grew the metal in 13 of 15 that did (7 if every adsorbate crowds every other, and 4 in RPBE), though two of those were only a Cu precursor's own decomposition. The count stayed at 13 until more of nitrogen's steps were added, which made it 14, but that came after these results had been seen, so the gain is no test. It grew the metal in just 2 of 12 more that had been set aside as poorer tests. It grew a conducting nitride in 2 of 10 that did, and only from 450 °C. Of 28 that gave an oxide, another nitride or nothing, it wrongly grew the conductor in 11 (4 with that crowding), and nothing in 14. With O₂ or O₃ as the only co-reactant, all 12 processes of Co, Cu, Ni and W really gave oxides, but it gave the metal in 7. It was off by a mean 122 K (23% of the absolute temperature; +89 K with its sign) in 11 lowest reported temperatures of growth, most of all on the nitrides, against 79 K for guessing their median. In 11 temperatures of decomposition, many only bounds and none on Cu or Ni, it was off by 264 K (51%; +264 K), or 135 K (26%; +84 K) with graphite, against 66 K. Those figures count as 650 °C the 2 that didn't grow below that, and the 7 that didn't decompose (1 with graphite)."], "members": [{"member": "Mo₃Si(110)", "note": "Any metal from the precursor by itself grows at this compound face's rates, though it would soon cover the face, so such growth may be false. MoBr3 leaves as fast as its vapour pressure in the model allows at 400 to 425 °C in r²SCAN+rVV10. That rate is an upper bound, and the pressure can be several powers of ten off, so any etching, onset or end of growth there is unsure. At 50 °C in rev-vdW-DF2 the cycles don't settle, but swing, and their mean is given. Such swings need the model's uniform layer, and may not be real. In rev-vdW-DF2 at 200 to 225 and 275 to 400 °C a dose converts or removes nearly all of the main solid in the one layer within reach, so with a deeper reach it might go on.", "rev-vdW-DF2": 0.0, "r²SCAN+rVV10": 0.0, "optB88-vdW": 0.0, "RPBE": 0.0}, {"member": "Mo₅Si₃(110)", "note": "Any metal from the precursor by itself grows at this compound face's rates, though it would soon cover the face, so such growth may be false. MoBr3 leaves as fast as its vapour pressure in the model allows at 350 to 450 °C in rev-vdW-DF2; 400 to 500 °C in r²SCAN+rVV10; 375 to 475 °C in optB88-vdW. That rate is an upper bound, and the pressure can be several powers of ten off, so any etching, onset or end of growth there is unsure.", "rev-vdW-DF2": 0.0, "r²SCAN+rVV10": 0.0, "optB88-vdW": 0.0, "RPBE": 0.0}, {"member": "hexagonal MoSi₂(10-11)", "note": "At 325 °C rev-vdW-DF2 favours solid MoBr2 after MoBr4, by 0.11 eV an atom; and C after SiH3CH3, by 0.22 eV an atom. The model keeps such atoms on top, for another dose to remove, so a real film may be less pure, or that solid. Any metal from the precursor by itself grows at this compound face's rates, though it would soon cover the face, so such growth may be false. MoBr3 leaves as fast as its vapour pressure in the model allows at 400 °C in r²SCAN+rVV10. That rate is an upper bound, and the pressure can be several powers of ten off, so any etching, onset or end of growth there is unsure. Up to 400 °C the film is etched as MoBr3 in only some functionals (375 to 400 °C in RPBE), so that may be their error. At 375 °C that gas's vapour pressure is about 1e-4 Pa in rev-vdW-DF2, 1e-6 Pa in r²SCAN+rVV10, 1e-5 Pa in optB88-vdW and 1e7 Pa in RPBE. In rev-vdW-DF2 at 300 to 400 °C a dose converts or removes nearly all of the main solid in the one layer within reach, so with a deeper reach it might go on. Near or below the simulated amounts of Br*, DFT's layers rebuild the face or react, so their saturation is unsure, and a real face may go on reacting.", "RPBE": 0.0}, {"member": "tetragonal MoSi₂(110)", "note": "With shared crowding, 25 K. Any metal from the precursor by itself grows at this compound face's rates, though it would soon cover the face, so such growth may be false. MoBr3 leaves as fast as its vapour pressure in the model allows at 400 to 475 °C in r²SCAN+rVV10. That rate is an upper bound, and the pressure can be several powers of ten off, so any etching, onset or end of growth there is unsure.", "rev-vdW-DF2": 0.0, "r²SCAN+rVV10": 0.0, "optB88-vdW": 0.0, "RPBE": 0.0}, {"member": "tetragonal MoSi₂(112)", "note": "With shared crowding, 0 K. At 350 °C rev-vdW-DF2 favours solid MoBr2 after MoBr4, by 0.09 eV an atom; and SiC after SiH3CH3, by 0.71 eV an atom. The model keeps such atoms on top, for another dose to remove, so a real film may be less pure, or that solid. Any metal from the precursor by itself grows at this compound face's rates, though it would soon cover the face, so such growth may be false. MoBr3 leaves as fast as its vapour pressure in the model allows at 400 °C in r²SCAN+rVV10. That rate is an upper bound, and the pressure can be several powers of ten off, so any etching, onset or end of growth there is unsure. In rev-vdW-DF2 at 300 to 400 °C a dose converts or removes nearly all of the main solid in the one layer within reach, so with a deeper reach it might go on. Near or below the simulated amounts of CHC* and Si*, DFT's layers rebuild the face or react, so their saturation is unsure, and a real face may go on reacting.", "r²SCAN+rVV10": 50.0, "RPBE": 0.0}]}]}